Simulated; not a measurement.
{"series": "The 180° wall on (21-30), an IDB* with a kink every 2½ cells, whose step moves those kinks, in AlN with about 42% of its Al replaced, in arrangement 1", "what_changes": "the guests", "about": "These values are gathered from the members' own records, and the series may have further members that aren't given here. A pair of members is compared in the methods that have both. The methods disagree on it if two put it in opposite orders, each by more than any stated margin, and it's otherwise too close to tell if one is within that margin. Signs are counted likewise. A percentage is null where the mean size is within the margin. Agreement between methods doesn't show that they're right.", "quantities": [{"quantity": "the wall's energy, in mJ/m²", "methods_and_checks": ["Plane-wave PAW DFT at 0 K in the DFT code. The structures are r²SCAN+rVV10's, and the other methods are single points on those, scaled to their own lattices. No directly measured wall energy was found to check these against."], "members": [{"member": "Ga", "r²SCAN+rVV10": 342.0, "r²SCAN": 325.0, "PBEsol": 327.0, "LDA": 347.0, "HSE06": 323.0}, {"member": "Sc", "r²SCAN+rVV10": 199.0, "r²SCAN": 193.0, "PBEsol": 186.0, "LDA": 195.0, "HSE06": 189.0}, {"member": "Y", "r²SCAN": 188.0, "PBEsol": 175.0, "LDA": 185.0, "HSE06": 182.0}]}]}